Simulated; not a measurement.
{"film": "amorphous In₂O₃ (in cells of 150 atoms)", "defect": "an oxygen vacancy", "series": "Oxygen vacancies in amorphous In₂O₃ (in cells of 150 atoms), from site to site", "method": "Plane-wave PAW DFT in our DFT code, at the one k-point (¼, ¼, ¼) and at the film's own fixed lattice. r²SCAN found the structures, with the middle of a smooth cutoff at 330 eV in the searches and then at 540 eV. HSE06, DD-PBE0 and HISS are single points at those structures, at 510 eV. DD-PBE0 has 1/ε∞ = 0.238 of exact exchange, by the film's calculated ε∞, and HISS is a double range-separated hybrid. An even number of electrons was relaxed without spin, and then tested for a lower magnetic state in r²SCAN, but in the hybrids only at saddles with a narrow gap. \"HSE06, relaxed\" is no single point, but has each structure converged again in HSE06. At each charge DFT relaxed starting structures about the site, and for a full shell that stayed there a learned potential proposed more. The lowest form at the site was taken, which needn't be the lowest in the cell. Where hops were searched, it then settled, step by step, into any lower minimum that it reaches with its electrons kept, either over less than 0.2 eV or, if that minimum is no hop away, by a way no higher than its lowest hop. Values are for the settled form unless they say otherwise. A vacancy lies at that O site of the perfect film which is left over when all O are matched to those by the least movement, so it can move while trapped electrons stay on some of the same metals. An ionised one often settles at another site, and its main level then includes that move. Annealing, which wasn't done, would let an ionised one find lower sites and the glass close up further about it, and so raise its levels. Where no other start held two electrons, some moved metals or an O by 1 to 3 Å to make room for them, and how fast such a form arises is unknown. A hop moves an O or H by over 1.5 Å to another site, or changes what an H is bonded to. It keeps any trapped electrons at every minimum and saddle on its way, and in r²SCAN has a barrier back of at least 0.15 eV. Its barrier is r²SCAN's highest saddle over the start, with no zero-point energy or correction for images. Where it has several, those within 0.1 eV of that one were tested too, and some lower ones, as where its prefactor is large. Its rate adds the waiting time over any of them that lengthens the wait by a quarter or more in some method. An untested one may still be the slowest. A rate is along that one way, and counts no time in any minimum but the start. A hop's end may fall further. A single hop may be undone, so these aren't the activation energies of diffusion. Climbing-image nudged elastic bands (NEBs) ran towards the likeliest neighbouring minima. A saddle was sought at each hump, and any that converged was relaxed down both sides, until saddles, or NEBs with no hump, joined the two ends, or a few rounds had run. The lowest hops found are given, with each sort of end in turn. Rates are from harmonic transition-state theory with quantum modes and no thermal expansion, times Skodje and Truhlar's tunnelling factor for a parabolic barrier. A prefactor is one saddle's rate divided by exp(−barrier/kT), so it includes the zero-point energy, which the barrier leaves out. Every method's rate has r²SCAN's prefactor, in which any other mode within 15 cm⁻¹ of zero counts as 15. The modes are the whole cell's, at the lower cutoff. Structures and charges are r²SCAN's. A metal counts as bonded to O and to H within 2.65 and 2.45 Å for In. A bond to O is broken or made if it passes that by 0.15 Å on both sides. Coordinates are in Å from the O, the vacant site, the H or the middle of two H.", "film's_making": "The film is modelled by 6 cubic and periodic cells of 150 atoms, with no surface and no hydrogen of their own. They're fully oxidised (In at +3), so no cation dopes them, and they have no carriers. A learned potential cooled each from a melt, at 30 K/ps from 1,900 to 700 K, at no pressure. 6 more of this film's cells were dropped for beginning to crystallise. r²SCAN relaxed the cells to zero pressure, though a cube keeps a shear stress, mostly of 1 to 2 GPa, and aged them: it put a vacancy (neutral, and +2) or a proton at each O, or a hydride beside each metal atom, relaxed, undid that and relaxed again, and kept forms that were over 0.04 eV lower with no O–O or metal–metal bond. A wider search can still find lower ones. A sputtered or ALD film isn't made so, and its structure may differ.", "known_errors": "A random sample of defects was repeated, across some tens of amorphous oxides of In or Sn with various other cations. At the same structures, 55 r²SCAN barriers differed in VASP by 0.04 eV (root mean square; 5% of their mean). Against the RPA at the same structures, 227 barriers differed by 14% of their mean in r²SCAN, 8% in HSE06, 7% in DD-PBE0 and 18% in HISS (root mean squares). On average r²SCAN's were 7% lower, and HISS's 7% higher. The following tests are of the same methods in amorphous In–Ga–Zn oxides, and not in this film. At 34 sites r²SCAN's search was repeated with twice the effort and another seed. Of their 50 lowest barriers, 37 stayed within 0.05 eV. The rest moved by a median of 24%, and three several-fold, mostly as the defect began in another form. At the full cutoff and with opposite finite differences, 12 hops' r²SCAN prefactors moved by 0.08 of a decade (root mean square; 20%), but the harmonic approximation itself wasn't tested. Converged again in cells eight times as large, in r²SCAN at the lower cutoff, 61 barriers moved by 0.10 eV (root mean square; 12% of their mean), and most where the defect rearranges the film widely. Nine more had saddles whose filled level lay over r²SCAN's conduction edge or within 0.3 eV of it, and at least four of those ionised. Even with their electrons kept at the defect, the nine fell by 25% on average (17% in HSE06 at those structures), and two by over 75%. ", "lab_check": "Nothing that this method gives for defects in this film has been checked against measurements. Against six measured amorphous oxides with Sn or Mg, HSE06's gaps were on average 31% too narrow, and HISS's and DD-PBE0's 12 and 15% off (root mean squares). What follows is of the same method in oxides of In, Ga and Zn alone. We found no measured barrier or rate that is known to be this defect's, so these values are unchecked. Models of films' anneals and transistors' drift that were built on like calculations have missed their tests against measurements.", "cell": {"atoms": "In60 O90", "side_Å": 12.49, "film's_density_g/cm³": 7.01}, "site": "cell 5, site 132 (In3), an O that was chosen at random, apart from its cell's others", "charges": [{"charge": "+2", "start": {"vacant_O_site_in_the_perfect_film": {"its_metals_(and_how_many_O_each_has)": "In at 2.07 Å (5 O), In at 2.13 Å (6 O), In at 2.15 Å (5 O)", "Bader_charge_e": -1.29, "electron's_potential_energy_over_the_mean_at_O_eV": 0.62}}, "search": "13 relaxations at neighbouring places, 15 NEBs and 12 saddles", "hops": [{"hop": "the vacancy moves", "saddles_on_the_way": 1, "film's_change": {"furthest_move": "O by 2.29 Å", "move_over_0.5_Å": "4 O and 4 In", "bonds_broken": "8 In–O", "bonds_made": "4 In–O"}, "saddle": {"its_unstable_mode_moves_most": "In", "moving_O's_metals": "In at 2.05 Å (6 O), In at 2.15 Å (6 O)", "atoms_within_3.5_Å_of_the_moving_O_xyz": "O 0.00 0.00 0.00; In -0.75 -1.73 0.81; In -0.53 -0.42 -2.04; O -1.63 -0.31 2.26; O -0.31 1.80 -2.17; In 1.22 2.10 1.47; O 1.66 -0.52 -2.28; O -0.91 -2.58 -1.11; O 1.39 -2.63 0.70; O -0.63 2.90 0.90; O 2.44 2.01 -0.10; In 1.96 1.70 -2.05; In -1.72 2.73 -0.94; In 2.55 -1.20 1.85; In -1.90 1.79 2.22; In 2.48 -2.13 -1.25", "imaginary_wavenumber_cm⁻¹": 50}, "end": {"metals_about_the_emptied_site": "In4"}, "end_over_the_start_eV": {"r²SCAN": 0.42, "HSE06": 0.25, "DD-PBE0": 0.27, "HISS": 0.08, "HSE06, relaxed": 0.27}, "barrier_eV": {"r²SCAN": 0.62, "HSE06": 0.46, "DD-PBE0": 0.47, "HISS": 0.3, "HSE06, relaxed": 0.48}, "barrier's_range_across_methods": {"eV": 0.32, "percent_of_their_mean": 68}, "zero-point_change_eV": 0.04, "rates": {"100 °C": {"prefactor_THz": 1.2, "log10_of_the_rate_per_second": {"r²SCAN": 3.7, "HSE06": 5.9, "DD-PBE0": 5.7, "HISS": 8.0, "HSE06, relaxed": 5.6}, "range_in_decades": 4.3}, "250 °C": {"prefactor_THz": 1.5, "log10_of_the_rate_per_second": {"r²SCAN": 6.2, "HSE06": 7.8, "DD-PBE0": 7.6, "HISS": 9.3, "HSE06, relaxed": 7.6}, "range_in_decades": 3.1}, "400 °C": {"prefactor_THz": 1.7, "log10_of_the_rate_per_second": {"r²SCAN": 7.6, "HSE06": 8.8, "DD-PBE0": 8.7, "HISS": 10.0, "HSE06, relaxed": 8.6}, "range_in_decades": 2.4}}}, {"hop": "the vacancy moves", "saddles_on_the_way": 1, "at_the_highest": "a rearrangement on the way", "film's_change": {"furthest_move": "O by 2.12 Å", "move_over_0.5_Å": "6 O and 1 In", "bonds_broken": "7 In–O", "bonds_made": "5 In–O"}, "saddle": {"its_unstable_mode_moves_most": "O", "moving_O's_metals": "In at 2.09 Å (6 O), In at 2.09 Å (5 O), In at 2.59 Å (5 O), In at 2.64 Å (6 O)", "atoms_within_3.5_Å_of_the_moving_O_xyz": "O 0.00 0.00 0.00; In -1.90 -0.85 -0.10; In 1.53 -0.54 1.32; In 1.46 -1.31 -1.69; In 0.31 2.49 0.85; O 2.77 -0.53 -0.35; O 1.64 1.38 2.11; O 0.54 0.02 -2.96; O -2.63 0.34 1.54; O 1.48 2.58 -0.76; O 0.24 -0.69 3.07; O 0.76 -3.01 -0.65; O -1.71 -2.00 -1.85; O -1.37 -2.48 1.68; O -2.89 0.60 -1.47", "imaginary_wavenumber_cm⁻¹": 104}, "end": {"metals_about_the_emptied_site": "In4"}, "end_over_the_start_eV": {"r²SCAN": 0.85, "HSE06": 0.88, "DD-PBE0": 0.87, "HISS": 0.95, "HSE06, relaxed": 0.88}, "barrier_eV": {"r²SCAN": 1.02, "HSE06": 1.06, "DD-PBE0": 1.05, "HISS": 1.15, "HSE06, relaxed": 1.07}, "barrier's_range_across_methods": {"eV": 0.13, "percent_of_their_mean": 12}, "zero-point_change_eV": -0.05, "rates": {"100 °C": {"prefactor_THz": 560.0, "log10_of_the_rate_per_second": {"r²SCAN": 1.0, "HSE06": 0.4, "DD-PBE0": 0.6, "HISS": -0.8, "HSE06, relaxed": 0.3}, "range_in_decades": 1.8}, "250 °C": {"prefactor_THz": 530.0, "log10_of_the_rate_per_second": {"r²SCAN": 4.9, "HSE06": 4.5, "DD-PBE0": 4.6, "HISS": 3.7, "HSE06, relaxed": 4.4}, "range_in_decades": 1.3}, "400 °C": {"prefactor_THz": 520.0, "log10_of_the_rate_per_second": {"r²SCAN": 7.1, "HSE06": 6.8, "DD-PBE0": 6.9, "HISS": 6.1, "HSE06, relaxed": 6.7}, "range_in_decades": 1.0}}}, {"hop": "the vacancy moves", "saddles_on_the_way": 1, "film's_change": {"furthest_move": "O by 2.96 Å", "move_over_0.5_Å": "3 O", "bonds_broken": "4 In–O", "bonds_made": "3 In–O"}, "saddle": {"its_unstable_mode_moves_most": "O", "moving_O's_metals": "In at 2.16 Å (6 O), In at 2.21 Å (6 O), In at 2.37 Å (6 O)", "atoms_within_3.5_Å_of_the_moving_O_xyz": "O 0.00 0.00 0.00; In -1.14 -1.72 -0.65; In 1.43 1.64 0.41; In -1.76 0.95 1.27; O -2.18 -1.10 1.02; In 1.97 -1.70 0.57; O 0.04 1.86 2.01; O 2.34 1.14 -1.30; O 2.43 0.07 1.60; O -2.29 -0.40 -2.06; O 0.63 -3.12 -0.31; O 0.79 -1.91 2.47; In 0.96 0.15 3.20; O -2.94 1.79 -0.25; In -2.08 1.80 -2.15", "imaginary_wavenumber_cm⁻¹": 88}, "end": {"metals_about_the_emptied_site": "In4"}, "end_over_the_start_eV": {"r²SCAN": 1.0, "HSE06": 1.03, "DD-PBE0": 1.03, "HISS": 1.08, "HSE06, relaxed": 1.03}, "barrier_eV": {"r²SCAN": 1.29, "HSE06": 1.26, "DD-PBE0": 1.26, "HISS": 1.24, "HSE06, relaxed": 1.27}, "barrier's_range_across_methods": {"eV": 0.05, "percent_of_their_mean": 4}, "zero-point_change_eV": 0.0, "rates": {"100 °C": {"prefactor_THz": 3.4, "log10_of_the_rate_per_second": {"r²SCAN": -4.9, "HSE06": -4.4, "DD-PBE0": -4.5, "HISS": -4.2, "HSE06, relaxed": -4.7}, "range_in_decades": 0.7}, "250 °C": {"prefactor_THz": 3.6, "log10_of_the_rate_per_second": {"r²SCAN": 0.1, "HSE06": 0.5, "DD-PBE0": 0.4, "HISS": 0.6, "HSE06, relaxed": 0.3}, "range_in_decades": 0.5}, "400 °C": {"prefactor_THz": 3.8, "log10_of_the_rate_per_second": {"r²SCAN": 2.9, "HSE06": 3.2, "DD-PBE0": 3.1, "HISS": 3.3, "HSE06, relaxed": 3.0}, "range_in_decades": 0.4}}}]}, {"charge": "0", "start": {"vacant_O_site_in_the_perfect_film": {"its_metals_(and_how_many_O_each_has)": "In at 2.07 Å (5 O), In at 2.13 Å (6 O), In at 2.15 Å (5 O)", "Bader_charge_e": -1.29, "electron's_potential_energy_over_the_mean_at_O_eV": 0.62}, "trapped_electrons": {"of_the_highest_filled_level": "In with 3 O has 22% (and gains 0.72 e), In with 4 O has 14% (and gains 0.40 e)", "closest_of_those_metals": "In–In at 2.98 Å, against 3.65 in the perfect film"}}, "search": "14 relaxations at neighbouring places, 6 NEBs and 5 saddles", "ionising": "It can give electrons to the conduction band. In r²SCAN the lowest such way found has its top 0.04 eV over the start. That is only an upper bound, and has no rate, since the band lies well over its true edge at this k-point.", "hops": "None with a converged saddle and its electrons trapped all the way was found within about 3.5 eV, which doesn't show that there is none.", "notes": ["The search went on past any minimum in which its electrons stayed on the same two metals, or in the same lone pair of a Sn, Sb or Ge, and counted that as its own site."]}], "note_on_the_runs": "A run of rough relaxations has up to four, with the time of all and the steps of the longest.", "run_times": ["rough r²SCAN relaxations of a search, in our DFT code, 8 runs (149 atoms): 50 to 625 s each on 4 vCPUs (AMD EPYC, Intel Xeon).", "rough r²SCAN bands, with their saddles and descents, in our DFT code, 21 runs (149 atoms): 135 to 2,244 s each on 4 vCPUs (AMD EPYC, Intel Xeon).", "r²SCAN saddle search and single point, in our DFT code, 4 runs (149 atoms): 169 to 603 s each on 8 vCPUs (AMD EPYC, Intel Xeon).", "single points in HSE06, DD-PBE0, HISS, with the search for lower states, in our DFT code, 6 runs (149 atoms): 539 to 1,033 s each on 16 vCPUs (AMD EPYC, Intel Xeon).", "HSE06 saddle search and single point, in our DFT code, 3 runs (149 atoms): 901 to 1,013 s each on 16 vCPUs (AMD EPYC, Intel Xeon).", "r²SCAN relaxation and single point, in our DFT code, 3 runs (149 atoms): 123 to 315 s each on 8 vCPUs (AMD EPYC, Intel Xeon).", "HSE06 relaxation and single point, in our DFT code, 3 runs (149 atoms): 339 to 710 s each on 16 vCPUs (AMD EPYC, Intel Xeon).", "the whole cell's rough r²SCAN force constants, by finite differences, in our DFT code, 4 runs (149 atoms): 136 to 155 s each on one H100."]}